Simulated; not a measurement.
{"formula": "SrPd2SnSi", "space_group": "P4/nmm", "property": "Bader charges", "method": {"name": "r²SCAN, with Bader's analysis of the density", "program": "our DFT code", "known_error": "In our tests on over 100 crystals, our DFT code's and VASP's mean charges of an element differed by 0.01 e in the median, and by about 0.3 e at most, in perchlorates, where our DFT code's match a calculation with all the electrons."}, "notes": ["Sites are numbered by element in the order of the structure's list, and are given only where an element's atoms differ by 0.05 e or more.", "A Bader charge is not an oxidation state: in a salt it's usually smaller, and in an alloy it also counts how the atoms share the space.", "Our own script averages the atoms' charges, and gives any maximum of the density on a bond between two like atoms of a non-metal or metalloid to those atoms.", "Electrons between the atoms, as in an electride, count as an atom's unless the density has a maximum there.", "The values leave out spin–orbit coupling."], "values": {"mean_charges_e": {"Sr": 1.41, "Pd": -0.89, "Sn": 0.06, "Si": 0.3}, "charges_of_unlike_sites_e": {"Pd1": -0.8, "Pd2": -0.97}, "mean_basin_volumes_Å3": {"Sr": 18.1, "Pd": 22.5, "Sn": 23.7, "Si": 16.4}}, "structure": {"origin_choice": 2, "cell": {"a": 4.439, "c": 10.477}, "sites": [["Sr", "2c", 0.25, 0.25, 0.2358], ["Pd", "2a", 0.75, 0.25, 0], ["Pd", "2c", 0.25, 0.25, 0.6624], ["Sn", "2b", 0.75, 0.25, 0.5], ["Si", "2c", 0.25, 0.25, 0.893]], "relaxed_in": "r²SCAN", "starting_structure": "a guess, made by putting other elements into another crystal's structure, and relaxing or resizing it with learned potentials"}, "ground_state": {"method": "r²SCAN", "program": "our DFT code", "energy_above_hull_meV_per_atom": 0, "magnetic_order": "none"}, "run_times": {"this_property": ["Our DFT code, r²SCAN single point with Bader charges (10 atoms, 432 k-points): 26 s on 4 vCPUs (AMD EPYC)."]}}